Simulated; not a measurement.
{"formula": "Ba3ThF10", "space_group": "Cmcm", "property": "Bader charges", "method": {"name": "r²SCAN, with Bader's analysis of the density", "program": "our DFT code", "known_error": "In our tests on over 100 crystals, our DFT code's and VASP's mean charges of an element differed by 0.01 e in the median, and by about 0.3 e at most, in perchlorates, where our DFT code's match a calculation with all the electrons."}, "notes": ["Sites are numbered by element in the order of the structure's list, and are given only where an element's atoms differ by 0.05 e or more.", "A Bader charge is not an oxidation state: in a salt it's usually smaller, and in an alloy it also counts how the atoms share the space.", "Our own script averages the atoms' charges, and gives any maximum of the density on a bond between two like atoms of a non-metal or metalloid to those atoms.", "The values leave out spin–orbit coupling.", "The remaining notes are on the crystal's structure and ground state.", "The gap of a halide in r²SCAN is typically 25 to 35% too narrow, by our tests.", "With spin–orbit coupling a gap in r²SCAN is usually too narrow, so it needn't be nearer the real one than the gap without."], "structure": {"cell": {"a": 11.149, "b": 13.561, "c": 6.36}, "sites": [["Ba", "4c", 0, 0.1082, 0.25], ["Ba", "8g", 0.218, 0.3918, 0.25], ["Th", "4c", 0, 0.6804, 0.25], ["F", "8e", 0.1353, 0, 0], ["F", "8f", 0, 0.4022, 0.0564], ["F", "8g", 0.1743, 0.5881, 0.25], ["F", "16h", 0.1246, 0.2239, 0.5264]], "relaxed_in": "r²SCAN", "starting_structure": "a guess, made by putting other elements into another crystal's structure, and relaxing or resizing it with learned potentials"}, "values": {"mean_charges_e": {"Ba": 1.74, "Th": 3.0, "F": -0.82}, "charges_of_unlike_sites_e": {"F1": -0.85, "F2": -0.8, "F3": -0.81, "F4": -0.83}, "mean_basin_volumes_Å3": {"Ba": 24.1, "Th": 16.4, "F": 15.1}}, "ground_state": {"method": "r²SCAN", "program": "our DFT code", "energy_above_hull_meV_per_atom": 0, "magnetic_order": "none"}, "run_times": {"this_property": ["Our DFT code, r²SCAN single point with Bader charges (28 atoms, 90 k-points): 17 s on 16 vCPUs (Intel Xeon)."]}}